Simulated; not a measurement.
{"solid": "TiZn16", "about": "A crystal that was tested as a rival to conductors in their atomic layer deposition. It may be unstable, or no solid at these temperatures. It was relaxed from a database's structure, with no shaking. No other forms were searched, so this needn't be the lowest or the usual one.", "method": "Plane-wave PAW DFT, with no Hubbard U or spin–orbit coupling. rev-vdW-DF2 made the structures, and the other functionals are single points on those. Each energy had a search for lower electronic states, and is extrapolated to no smearing. optB88-vdW is close kin to rev-vdW-DF2, so their agreement shows little, and RPBE has no dispersion, which leaves layered and molecular crystals strained or unbound. Every functional's thermal terms come from rev-vdW-DF2's harmonic phonons (by phonopy), at a fixed volume, with no electronic, magnetic or configurational entropy. Melting, sublimation and other changes of phase are ignored.", "lab_check": "This sort of solid hasn't been checked against measurements here.", "formation_in_eV_an_atom": {"from": "solid Ti and solid Zn", "static_energy": {"rev-vdW-DF2": -0.056, "r²SCAN+rVV10": -0.07, "optB88-vdW": -0.054, "RPBE": -0.049}, "agreement_on_that": "The methods agree on the sign, and range over 0.02 eV an atom, or 37% of their mean.", "enthalpy_at_298_K": {"rev-vdW-DF2": -0.056, "r²SCAN+rVV10": -0.069, "optB88-vdW": -0.054, "RPBE": -0.049}, "free_energy_at_200_°C": {"rev-vdW-DF2": -0.048, "r²SCAN+rVV10": -0.062, "optB88-vdW": -0.047, "RPBE": -0.042}, "free_energy_at_300_°C": {"rev-vdW-DF2": -0.047, "r²SCAN+rVV10": -0.06, "optB88-vdW": -0.045, "RPBE": -0.04}, "free_energy_at_400_°C": {"rev-vdW-DF2": -0.045, "r²SCAN+rVV10": -0.059, "optB88-vdW": -0.043, "RPBE": -0.038}}, "in_rev-vdW-DF2": {"space_group": "Cmcm (63)", "volume_in_Å³_an_atom": 14.9, "shortest_distances_in_Å": {"Ti–Zn": 2.74, "Zn–Zn": 2.504}, "structure": {"cell": {"a_Å": 6.834, "b_Å": 6.834, "c_Å": 11.681, "alpha": 90.0, "beta": 90.0, "gamma": 111.757}, "fractional_positions": "Ti 0.0470 0.9530 0.7500; Ti 0.9530 0.0470 0.2500; Zn 0.3551 0.9816 0.9294; Zn 0.6449 0.0184 0.4294; Zn 0.9816 0.3551 0.0706; Zn 0.0184 0.6449 0.5706; Zn 0.6449 0.0184 0.0706; Zn 0.3551 0.9816 0.5706; Zn 0.0184 0.6449 0.9294; Zn 0.9816 0.3551 0.4294; Zn 0.6529 0.7617 0.8647; Zn 0.3471 0.2383 0.3647; Zn 0.7617 0.6529 0.1353; Zn 0.2383 0.3471 0.6353; Zn 0.3471 0.2383 0.1353; Zn 0.6529 0.7617 0.6353; Zn 0.2383 0.3471 0.8647; Zn 0.7617 0.6529 0.3647; Zn 0.4765 0.1925 0.7500; Zn 0.5235 0.8075 0.2500; Zn 0.1925 0.4765 0.2500; Zn 0.8075 0.5235 0.7500; Zn 0.1770 0.8230 0.3593; Zn 0.8230 0.1770 0.8593; Zn 0.8230 0.1770 0.6407; Zn 0.1770 0.8230 0.1407; Zn 0.6176 0.3824 0.9693; Zn 0.3824 0.6176 0.4693; Zn 0.3824 0.6176 0.0307; Zn 0.6176 0.3824 0.5307; Zn 0.2891 0.7109 0.7500; Zn 0.7109 0.2891 0.2500; Zn 0.0000 0.0000 0.0000; Zn 0.0000 0.0000 0.5000"}, "phonons": {"atoms_in_the_supercell": 102, "highest_in_cm⁻¹_with_no_LO–TO_splitting": 242, "zero_point_energy_in_eV_an_atom": 0.024, "entropy_at_298_K_in_J/K_a_mole_of_formula_units": 690.9}}, "run_times": ["rev-vdW-DF2 relaxation of a crystal (34 atoms): 36 s on 16 vCPUs (AMD EPYC).", "rev-vdW-DF2 single point, with a search for lower electronic states (34 atoms): 55 s on 16 vCPUs (AMD EPYC).", "r²SCAN+rVV10 single point, with a search for lower electronic states (34 atoms): 88 s on 16 vCPUs (AMD EPYC).", "optB88-vdW single point, with a search for lower electronic states (34 atoms): 66 s on 16 vCPUs (AMD EPYC).", "RPBE single point, with a search for lower electronic states (34 atoms): 45 s on 16 vCPUs (AMD EPYC).", "rev-vdW-DF2 forces for phonopy's finite displacements, in the DFT code (102 atoms): 671 s on 16 vCPUs (AMD EPYC)."]}